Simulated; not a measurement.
{"formula": "Ra3CdGe2O8", "space_group": "P-3m1", "property": "Bader charges", "method": {"name": "r²SCAN, with Bader's analysis of the density", "program": "our DFT code", "known_error": "In our tests on over 100 crystals, our DFT code's and VASP's mean charges of an element differed by 0.01 e in the median, and by about 0.3 e at most, in perchlorates, where our DFT code's match a calculation with all the electrons."}, "notes": ["Sites are numbered by element in the order of the structure's list, and are given only where an element's atoms differ by 0.05 e or more.", "A Bader charge is not an oxidation state: in a salt it's usually smaller, and in an alloy it also counts how the atoms share the space.", "Our own script averages the atoms' charges, and gives any maximum of the density on a bond between two like atoms of a non-metal or metalloid to those atoms.", "The values leave out spin–orbit coupling.", "The remaining notes are on the crystal's structure and ground state.", "Nearly all the compounds of Ra from which the hull is built are copies of like elements' compounds, so a missing competing phase is likelier than usual.", "The gap in r²SCAN is typically 20 to 30% too narrow, by our tests."], "structure": {"cell": {"a": 5.937, "c": 7.659}, "sites": [["Ra", "1a", 0, 0, 0], ["Ra", "2d", "1/3", "2/3", 0.3361], ["Cd", "1b", 0, 0, 0.5], ["Ge", "2d", "1/3", "2/3", 0.7786], ["O", "2d", "1/3", "2/3", 1.0032], ["O", "6i", 0.1739, 0.8261, 0.6896]], "relaxed_in": "r²SCAN", "starting_structure": "a guess, made by putting other elements into another crystal's structure, with its cell estimated from like compounds, by learned potentials and a fit to DFT's volumes"}, "values": {"mean_charges_e": {"Ra": 1.64, "Cd": 1.37, "Ge": 2.37, "O": -1.38}, "charges_of_unlike_sites_e": {"Ra1": 1.68, "Ra2": 1.63}, "mean_basin_volumes_Å3": {"Ra": 26.9, "Cd": 13.6, "Ge": 7.9, "O": 15.5}}, "ground_state": {"method": "r²SCAN", "program": "our DFT code", "energy_above_hull_meV_per_atom": 7, "magnetic_order": "none"}, "run_times": {"this_property": ["Our DFT code, r²SCAN single point with Bader charges (14 atoms, 240 k-points): 39 s on 4 vCPUs (Intel Xeon)."]}}